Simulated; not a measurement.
{"property": "local vibrational modes of a defect", "host": "anatase TiO₂", "formula": "TiO2", "defect": "a vacancy of Ti paired with an interstitial H", "symbol": "v_Ti–H_i", "charge": "-3", "space_group_of_the_host": "I4_1/amd", "series": ["Local modes of an interstitial H paired with another defect, in anatase TiO₂", "Local modes of v_Ti–H_i in anatase TiO₂, by charge", "Local modes of v_Ti–H_i(-3) across hosts"], "method": "Every value is calculated by DFT, and not measured, in the plane-wave PAW program VASP 6.6.1, and is in the meta-GGA r²SCAN unless it's under another method's name. The cell has 72 sites, on the lattice of r²SCAN in our DFT code, with one mean-value k-point, a cutoff of 500 eV and the PAW files H_GW, O_GW_new and Ti_sv_GW. Its charge has a uniform background, and its forces no correction for that. Each run began with a rough one in PBEsol, from neutral atoms, whose mismatch in charge can set off a BRMIX warning there. The form and spin that it starts from were the lowest at this charge in HSE06, in a search of many sites, shapes and spins in our DFT code, on an earlier build, in which this charge is stable for some Fermi levels. That leaves out states whose carrier spreads into the host's bands. Such a search misses a lower form in about 4% of cases. r²SCAN relaxed that start, and moved the light atom (H#1) by ±0.02 Å along three axes. The other force constants began as the perfect supercell's in r²SCAN, with guessed springs for new bonds. Those that a local mode needs were then calculated, by further moves along it, until at least 95% of it lay along calculated moves. That analysis is by our own code. To compare methods, the screened hybrid HSE06 and the GGAs PBEsol and RPBE were each set to relax the defect in that cell, and to move it there along the highest of those modes, up to three (only the highest of a degenerate set), allowing for a small change in their shape. All keep that one lattice. Each method's own would change its values. A stretch's anharmonic levels solve Schrödinger's equation on r²SCAN's curve along that mode alone. That leaves out its coupling to bends, rotation and the neighbours' own motion, which matters most for H between two atoms or in a strong hydrogen bond. There is no dispersion term, spin–orbit coupling, temperature or zero-point expansion of the lattice.", "lab_check": "For modes of H, r²SCAN passed a check against 43 measured lines, mostly stretches, in Si, Ge, III–V and II–VI compounds and oxides. Taking the anharmonic fundamental where one is given, it was 3.3% off on average and 12% at worst, and its changes between defects in one host were 15% off, with the right sign in all 61 that were over 3%. Ten of those stretches have only a harmonic value, which was 5% too high on average. With the same anharmonic shifts, HSE06 was about 4% off (mostly too high), PBEsol 6% (mostly too low) and RPBE 3%. Over both H and heavier atoms, 45 isotope shifts were 4.6% off. Most of the measured lines were read in abstracts, reviews and tables, and no mode in a gap of the host's bands was among them.", "known_error": "In 95 defects in oxides, nitrides and other crystals with wide gaps, a cell of about twice this size changed local modes by 0.5% on average and 2.6% at most, but for one that relaxed otherwise. A 2×2×2 k-mesh changed those of about 120 defects by 0.2% on average and 3% at most. Harder PAW files at 950 eV changed 115 defects' modes by 0.5% on average and 7% at most. Moving every atom changed three defects' by at most 0.2%. A mode near a band's edge can count as local in one cell and not in another, and one can be missed if it's weakly localised, above all in a gap, or if it lies mostly on a displaced neighbour. Under 1,000 cm⁻¹ HSE06's values, which come from its forces, are now and then rough. ", "definitions": "A local mode here lies outside the perfect crystal's phonon bands (over 1% above their top, or in a gap and 2.5% clear of them), and has at least 30% of its kinetic energy on the light atoms and their neighbours. The defect's other atoms may have modes of their own, which are given apart, and only where they were calculated and lie over 2% above the bands. The point group is that of the atoms within about 3 Å of the defect, to 0.05 Å. Modes that it makes degenerate are given as one, at their mean, since the cell's shape and its k-points can split them, and can lower the point group too. Wavenumbers are harmonic unless they're called anharmonic, and are for each element's commonest isotope. Whether a mode shows in infrared absorption or Raman scattering isn't calculated. A light atom's force constants and own wavenumbers are with every other atom held, along its three principal axes, and aren't lines of a spectrum. Its quartiles are those of the wavenumbers among which its kinetic energy along that axis is shared once all atoms move. Inside the host's bands these are rough, since they rest mostly on the perfect crystal's force constants, and are no sharp lines. A small v is a vacancy.", "structure_in_r²SCAN": {"shape": "One H lies between the sites, with 1 O at 0.99 Å. A 6-fold site of Ti is empty, 1.33 Å from the H.", "point_group": "C1", "atoms_Å": {"H#1": "0.000 0.000 0.000", "O#2": "-0.729 -0.506 -0.432", "O#3": "1.063 1.270 0.502"}, "largest_force_left_eV/Å": 0.004}, "electrons_in_r²SCAN": {"net_spin_μB": 0, "least_gap_within_one_spin_at_the_k_point_eV": 3.03, "energies_of_other_net_spins_above_it_unrelaxed_eV": {"2 μB": 3.02}}, "top_of_the_host's_phonon_bands_in_r²SCAN": "886 cm⁻¹, from the force constants of a perfect cell of 162 sites. Those lack the long-range field of the longest longitudinal optical waves, which may lie higher, or in a gap. Without that field a gap among the optical bands can also close, and a mode in it then isn't listed.", "local_modes": [{"r²SCAN_wavenumber_cm⁻¹": 3265, "degeneracy": 1, "lies": "269% above the host's phonon bands", "motion": "It mainly stretches O#2–H#1.", "shares_of_its_kinetic_energy": {"H#1": 0.94, "O#2": 0.06}, "moves_for_a_longest_of_1": {"H#1": "0.74 0.48 0.47", "O#2": "-0.05 -0.03 -0.03"}, "changes_of_bonds_with_those_moves": {"H#1–O#2": 1.06}, "direction_of_H#1's_move": "62° from the c axis", "isotopes_in_r²SCAN": [{"change": "D in place of H at H#1", "wavenumber_cm⁻¹": 2382, "shift_cm⁻¹": -883.0, "ratio_of_H's_to_D's": 1.371}, {"change": "¹⁸O in place of ¹⁶O at O#2", "wavenumber_cm⁻¹": 3254, "shift_cm⁻¹": -11.1}], "anharmonic_in_r²SCAN": {"fundamental_cm⁻¹": "not given, as the stretch pulls on the neighbours too hard for one coordinate to describe it, which makes its harmonic value rough too", "change_in_O#2–H#1_in_Å_and_energy_in_eV": ["-0.265 2.928", "-0.133 0.479", "0.000 0.000", "0.133 0.227", "0.265 0.621", "0.398 0.939", "0.531 1.096", "0.663 1.114"], "notes": ["The curve turns down again within its points, towards a second well."]}, "by_method_cm⁻¹": {"r²SCAN": 3265, "HSE06": 3405, "PBEsol": 2835, "RPBE": 3062}, "methods'_range_as_%_of_their_mean": 18.1}, {"r²SCAN_wavenumber_cm⁻¹": 979, "degeneracy": 1, "lies": "10% above the host's phonon bands", "motion": "H#1 moves across its bond to O#2: a bend, or wag.", "shares_of_its_kinetic_energy": {"H#1": 0.9, "O#2": 0.07}, "moves_for_a_longest_of_1": {"H#1": "0.53 -0.05 -0.85", "O#2": "-0.06 0.00 0.04"}, "direction_of_H#1's_move": "32° from the c axis", "isotopes_in_r²SCAN": [{"change": "D in place of H at H#1", "no_value": "It then mixes with other modes, or no longer counts as local."}, {"change": "¹⁸O in place of ¹⁶O at O#2", "wavenumber_cm⁻¹": 975, "shift_cm⁻¹": -3.8}], "by_method_cm⁻¹": {"r²SCAN": 979, "HSE06": 1013, "PBEsol": 1023, "RPBE": 998}, "methods'_range_as_%_of_their_mean": 4.4}], "light_atoms_in_r²SCAN": [{"atom": "H#1", "neighbours_Å": {"O#2": 0.987}, "nearest_N_O_or_F_that_it_faces": "O#3, at 1.73 Å from it and 2.69 Å from O#2, with an angle of 163° at the H", "principal_axes": [{"axis": "-0.74 -0.48 -0.47", "force_constant_eV/Å²": 37.1, "own_wavenumber_cm⁻¹": 3164, "quartiles_cm⁻¹": [3260, 3260, 3260]}, {"axis": "-0.55 0.04 0.84", "force_constant_eV/Å²": 3.31, "own_wavenumber_cm⁻¹": 945, "quartiles_cm⁻¹": [980, 980, 980]}, {"axis": "0.38 -0.88 0.29", "force_constant_eV/Å²": 1.37, "own_wavenumber_cm⁻¹": 608, "quartiles_cm⁻¹": [550, 680, 680]}], "harmonic_zero_point_energy_saved_by_D_meV": 83}], "bonds_by_method_Å": {"H#1–O#2": {"r²SCAN": 0.987, "HSE06": 0.98, "PBEsol": 1.017, "RPBE": 0.999}, "H#1···O#3": {"r²SCAN": 1.731, "HSE06": 1.769, "PBEsol": 1.609, "RPBE": 1.652}}, "host_crystal": {"primitive_cell_Å": ["-3.7775 0.0000 0.0000", "0.0000 -3.7775 0.0000", "1.8888 1.8888 4.7904"], "supercell_matrices": {"72 sites": [[-1, -1, -2], [-2, 2, 0], [3, 1, 1]]}}, "run_times": ["r²SCAN relaxation, force constants and local modes, in VASP, in the small cell (72 atoms): 4,569 s on 16 vCPUs (Intel Xeon).", "HSE06 relaxation and displacements, in VASP, in the small cell (72 atoms): 5,145 s on 32 vCPUs (AMD EPYC).", "PBEsol relaxation and displacements, in VASP, in the small cell (72 atoms): 1,242 s on 16 vCPUs (Intel Xeon).", "RPBE relaxation and displacements, in VASP, in the small cell (72 atoms): 1,719 s on 16 vCPUs (AMD EPYC).", "r²SCAN single point at another spin, in VASP, in the small cell (72 atoms): 250 s on 16 vCPUs (AMD EPYC)."]}